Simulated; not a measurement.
{"series": "Adsorption of compounds of Hf on bare monoclinic HfO₂(001)", "what_changes": "the ligands", "about": "These values are gathered from the members' own records, and the series may have further members that aren't given here. A pair of members is compared in the methods that have both. The methods disagree on it if two put it in opposite orders, each by more than any stated margin, and it's otherwise too close to tell if one is within that margin. Signs are counted likewise. A percentage is null where the mean size is within the margin. Agreement between methods doesn't show that they're right.", "quantities": [{"quantity": "adsorption energy, in eV", "methods_and_checks": ["Plane-wave PAW DFT, with one adsorbate in a periodic slab's cell. A learned potential proposed the poses, r²SCAN+rVV10 relaxed the best, and the other functionals took its lowest structure, which they relaxed again on metals and left as it was elsewhere, so another form may be lower in them. Each value is for the lowest structure found in which the adsorbate stays whole, counted from the clean slab and the free adsorbate, and is negative for binding. A member that reacted in every start, or in effect in its lowest structure, is missing. Reactions weren't searched for and no barrier was calculated, so a member with no remark on a lower product may be only metastable too. Members can also differ in their cell, as each one's coverage shows, and unlike surfaces in their slab's thickness and in how fully they're ended."], "members": [{"member": "HfCl4", "note": "0.9 per nm²; Hf bonded to the surface's O at 1.98 Å, with 1 Hf–Cl bond much stretched, with 2 Hf–O bonds of the slab opened; counted from a metastable form of the clean slab; its class is unchecked against measurements; its own record has a doubt", "r²SCAN+rVV10": -4.39, "rev-vdW-DF2": -3.63, "RPBE-D3": -3.02, "HSE06-D3": -4.66, "ωB97M-V": -4.61}, {"member": "Hf(NMe2)4", "note": "0.9 per nm²; N bonded to the surface's Hf at 2.15 Å, with 1 Hf–N bond much stretched; counted from another form of the clean slab, 0.36 eV below its first in r²SCAN+rVV10; its class is unchecked against measurements; its own record has a doubt", "r²SCAN+rVV10": -5.08, "rev-vdW-DF2": -4.35, "RPBE-D3": -4.27, "HSE06-D3": -5.2, "ωB97M-V": -5.52}, {"member": "HfCp(NMe2)3", "note": "0.9 per nm²; N bonded to the surface's Hf at 2.18 Å, with 1 Hf–N bond much stretched, with 1 Hf–O bond of the slab opened; counted from a metastable form of the clean slab; its class is unchecked against measurements; its own record has a doubt", "r²SCAN+rVV10": -4.12, "rev-vdW-DF2": -3.29, "RPBE-D3": -3.06, "HSE06-D3": -4.32, "ωB97M-V": -4.51}], "agreement": {"margin": 0.05, "all methods": {"on_each_member's_sign": {"agree": 3, "disagree": 0}, "on_each_pair's_order": {"agree": 2, "disagree": 0, "too_close_to_tell": 1}}, "rev-vdW-DF2 against r²SCAN+rVV10": {"on_each_member's_sign": {"agree": 3, "disagree": 0}, "on_each_pair's_order": {"agree": 3, "disagree": 0}, "mean_difference": 0.773, "mean_absolute_difference_as_percent_of_the_mean_size": 17.1, "mean_absolute_difference_in_changes_between_members_as_percent_of_their_mean_size": 10.4}, "RPBE-D3 against r²SCAN+rVV10": {"on_each_member's_sign": {"agree": 3, "disagree": 0}, "on_each_pair's_order": {"agree": 2, "disagree": 0, "too_close_to_tell": 1}, "mean_difference": 1.08, "mean_absolute_difference_as_percent_of_the_mean_size": 23.8, "mean_absolute_difference_in_changes_between_members_as_percent_of_their_mean_size": 58.3}, "HSE06-D3 against r²SCAN+rVV10": {"on_each_member's_sign": {"agree": 3, "disagree": 0}, "on_each_pair's_order": {"agree": 3, "disagree": 0}, "mean_difference": -0.197, "mean_absolute_difference_as_percent_of_the_mean_size": 4.3, "mean_absolute_difference_in_changes_between_members_as_percent_of_their_mean_size": 15.6}, "ωB97M-V against r²SCAN+rVV10": {"on_each_member's_sign": {"agree": 3, "disagree": 0}, "on_each_pair's_order": {"agree": 3, "disagree": 0}, "mean_difference": -0.35, "mean_absolute_difference_as_percent_of_the_mean_size": 7.7, "mean_absolute_difference_in_changes_between_members_as_percent_of_their_mean_size": 22.9}}}]}